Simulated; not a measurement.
{"subject": "Diffusion of B along the Σ13 (510)[001] symmetric tilt boundary of W (bcc)", "series": ["Solutes and the host's own atoms diffusing along the Σ13 (510)[001] symmetric tilt boundary of W (bcc), in which the moving element changes", "Diffusion of B along grain boundaries of W (bcc), in which the boundary changes", "Diffusion of B along the Σ13 (510)[001] symmetric tilt boundary of metals, in which the host changes"], "method": "Plane-wave PAW r²SCAN, at a cutoff of 330 eV, with no spin–orbit coupling, zero-point energy, tunnelling or entropy. The periodic cell has 126 sites and one defect, 9.4 Å from its images. Its size is fixed, as are the atoms at its second boundary, 13.3 Å away. The perfect crystal's cell has 128 sites, and meshes that are about as dense. A learned potential proposed the defect's forms and the hops between them, some of several atoms at once, within about 4.5 Å of the boundary. An optimiser of ours then relaxed on r²SCAN's forces the forms that might be lowest, and the forms and saddles of the lowest routes, aiming at 0.03 eV/Å, on 6 k-points and with a Gaussian smearing of 0.25 eV. Those runs had no spin. Hops in which atoms pass from site to site in a ring round the cell were left out. Each relaxed hop was traced from end to end, in steps that move no atom by more than about 1 Å, so a short one may have no points but its ends and its top. No frequencies were calculated. Each energy is a single point on 30 k-points, with a search for lower electronic states, extrapolated from a smearing of 0.15 eV. There the program solves a few k-points and interpolates to the rest, and the search's trials take a coarser mesh. The other methods are such single points on r²SCAN's deciding structures, on 30 k-points, scaled to their own volume of W: PBEsol (330 eV, lengths × 0.9952) and RPBE (330 eV, lengths × 1.0091). Lengths, charges and moments are r²SCAN's. A route is a chain of hops that carries B on without end, at least partly along the named direction, and its migration barrier is its highest point over that defect's lowest form. Each activation energy counts from the lowest state in its own cell, so where the boundary binds the mover it can have a higher one than the crystal and still carry more. An activation energy adds the cost of forming that defect from the lowest state of B in the same cell, with the host's atoms taken from or given to the perfect crystal. B was made to travel only as an interstitial.", "known_errors": "In random cases without a gap, a second search, twice as hard and on another potential, changed the easiest direction's value by 0.03 eV on average (2% of the mean value), and by over 0.1 eV in 4 of 32, and the other direction's by 0.02 eV on average (1% of the mean value), and by over 0.1 eV in 3 of 32. In tests, mostly of metals' grain boundaries, a new search in a cell of about twice the area changed the easiest direction's value by 0.15 eV on average (8% of the mean value), and by over 0.1 eV in 7 of 12, and the other direction's by 0.13 eV on average (6% of the mean value), and by over 0.1 eV in 3 of 11. One ordered boundary or interface at 0 K isn't a real one, which is more disordered and has many routes.", "lab_check": "This sort missed its lab check, of activation energies in metals. Differences between guests in one metal were off by 0.41 eV, or 148% of their measured size. Differences between metals' self-diffusion were off by 0.50 eV, or 54% of their measured size. Most guests' measurements are of the triple product, which includes segregation, and were compared with the route's top over the guest in the perfect crystal. The median of three of our higher-energy boundaries stood for a polycrystal. Each was taken in its easiest direction, though a real polycrystal needs the harder ones too.", "clean_boundary": {"method": "r²SCAN", "crystal": "bcc", "sigma": 13, "disorientation_deg": 22.62, "energy_J_m2": 2.472, "excess_volume_A": 0.27, "work_of_separation_J_m2": 5.96, "roomiest_hole_radius_A": 2.35, "roomiest_hole_radius_in_the_bulk_A": 1.77, "repeat_in_coincidence_cells": 1, "found_by": "A search of 2,259 trials on interatomic potentials, ranked by the learned PET-MAD, varied the grains' slide, the boundary's number of atoms and its repeat, at the crystal's composition. r²SCAN relaxed the lowest candidates, and this is the lowest of those that ended soundly, or the simplest that ties with it."}, "in_the_perfect_crystal": [{"defect": "B on a site", "searched": {"PET-MAD": {"starts": 5, "forms": 1}, "r²SCAN": {"forms": 1}}, "forms": [{"form": "A", "B": {"neighbours_A": {"W": [2.35, 2.35, 2.35, 2.35, 2.43]}, "next_atom_beyond_those_A": 3.24, "Voronoi_volume_A3": 14.9, "from_the_nearest_W_site_A": 0.78, "Bader_charge_e": -0.78}, "over_the_lowest_form_eV": {"r²SCAN": 0.0}}], "lowest_form_over_the_lowest_state_of_B_here_eV": {"r²SCAN": 0.6, "PBEsol": 0.4, "RPBE": 0.55}}, {"defect": "B as an interstitial", "searched": {"PET-MAD": {"starts": 18, "forms": 1, "paths": 9}, "r²SCAN": {"forms": 1, "paths": 1}}, "forms": [{"form": "A", "B": {"neighbours_A": {"W": [1.97, 1.97, 2.21, 2.21, 2.21, 2.21]}, "next_atom_beyond_those_A": 3.55, "Voronoi_volume_A3": 9.6, "Bader_charge_e": -1.28}, "over_the_lowest_form_eV": {"r²SCAN": 0.0}}], "lowest_form_over_the_lowest_state_of_B_here_eV": {"r²SCAN": 0.0, "PBEsol": 0.0, "RPBE": 0.0}, "main_hops": [{"hop": 1, "between_forms": ["A", "A"], "atoms_that_move_A": [["B", 1.58]], "B_at_the_top": {"neighbours_A": {"W": [2.03, 2.03, 2.03, 2.03]}, "next_atom_beyond_those_A": 2.79, "Voronoi_volume_A3": 10.5, "Bader_charge_e": -0.98}, "top_over_its_two_ends_eV": {"r²SCAN": [1.7, 1.7]}, "top_over_the_lowest_form_eV": {"r²SCAN": 1.7}}], "lowest_route_in_any_direction": {"hops_in_a_repeat": 2, "repeat_A": 3.17, "highest_hop": 1, "migration_barrier_eV": {"r²SCAN": 1.7, "PBEsol": 1.6, "RPBE": 1.57}}}], "at_the_boundary": [{"defect": "B on a site", "searched": {"PET-MAD": {"starts": 24, "forms": 9}, "r²SCAN": {"forms": 1}}, "forms": [{"form": "A", "B": {"height_A": 1.43, "neighbours_A": {"W": [2.34, 2.34, 2.39, 2.39, 2.48, 2.65, 2.86, 2.91, 2.91]}, "next_atom_beyond_those_A": 3.28, "Voronoi_volume_A3": 13.6, "from_the_nearest_W_site_A": 0.61, "Bader_charge_e": -0.93}, "over_the_lowest_form_eV": {"r²SCAN": 0.0}}], "lowest_form_over_the_lowest_state_of_B_here_eV": {"r²SCAN": 2.63, "PBEsol": 2.56, "RPBE": 2.49}}, {"defect": "B as an interstitial", "searched": {"PET-MAD": {"starts": 101, "forms": 24, "paths": 121}, "r²SCAN": {"forms": 5, "paths": 6, "further_tops_looked_at": 3}}, "forms": [{"form": "A", "B": {"height_A": 0.0, "neighbours_A": {"W": [2.36, 2.36, 2.38, 2.39, 2.39, 2.39, 2.39, 2.39, 3.06]}, "next_atom_beyond_those_A": 3.95, "Voronoi_volume_A3": 11.2, "Bader_charge_e": -1.18}, "over_the_lowest_form_eV": {"r²SCAN": 0.0}}, {"form": "B", "B": {"height_A": 1.63, "neighbours_A": {"W": [2.08, 2.14, 2.22, 2.22, 2.24, 2.24]}, "next_atom_beyond_those_A": 3.29, "Voronoi_volume_A3": 10.7, "Bader_charge_e": -1.31}, "over_the_lowest_form_eV": {"r²SCAN": 2.16}}, {"form": "C", "B": {"height_A": 1.49, "neighbours_A": {"W": [2.07, 2.09, 2.15, 2.17, 2.18, 2.2]}, "next_atom_beyond_those_A": 3.21, "Voronoi_volume_A3": 9.9, "Bader_charge_e": -1.26}, "over_the_lowest_form_eV": {"r²SCAN": 3.29}}, {"form": "D", "B": {"height_A": 1.22, "neighbours_A": {"W": [2.25, 2.25, 2.26, 2.34, 2.47, 2.49, 2.55]}, "next_atom_beyond_those_A": 2.97, "Voronoi_volume_A3": 12.3, "Bader_charge_e": -1.0}, "host_atoms_well_off_their_sites": 1, "over_the_lowest_form_eV": {"r²SCAN": 3.41}}, {"form": "E", "B": {"height_A": 1.62, "neighbours_A": {"W": [2.01, 2.01, 2.17, 2.19, 2.36, 2.38]}, "next_atom_beyond_those_A": 3.36, "Voronoi_volume_A3": 10.4, "Bader_charge_e": -1.23}, "over_the_lowest_form_eV": {"r²SCAN": 4.05}}], "lowest_form_over_the_lowest_state_of_B_here_eV": {"r²SCAN": 0.0, "PBEsol": 0.0, "RPBE": 0.0}, "main_hops": [{"hop": 1, "between_forms": ["A", "A"], "atoms_that_move_A": [["B", 3.17]], "B_at_the_top": {"height_A": 0.56, "neighbours_A": {"W": [2.0, 2.01, 2.23, 2.32, 2.33]}, "next_atom_beyond_those_A": 3.3, "Voronoi_volume_A3": 13.2, "Bader_charge_e": -0.89}, "top_over_its_two_ends_eV": {"r²SCAN": [3.16, 3.16]}, "top_over_the_lowest_form_eV": {"r²SCAN": 3.16}}, {"hop": 2, "between_forms": ["A", "B"], "atoms_that_move_A": [["B", 3.05]], "B_at_the_top": {"height_A": 0.93, "neighbours_A": {"W": [2.02, 2.03]}, "next_atom_beyond_those_A": 2.44, "Voronoi_volume_A3": 13.4, "Bader_charge_e": -0.85}, "top_over_its_two_ends_eV": {"r²SCAN": [3.56, 1.4]}, "top_over_the_lowest_form_eV": {"r²SCAN": 3.56}}, {"hop": 3, "between_forms": ["A", "D"], "atoms_that_move_A": [["B", 2.78], ["W", 1.61]], "B_at_the_top": {"height_A": 0.94, "neighbours_A": {"W": [2.19, 2.22, 2.25, 2.29, 2.38, 2.44]}, "next_atom_beyond_those_A": 3.21, "Voronoi_volume_A3": 13.2, "Bader_charge_e": -0.9}, "top_over_its_two_ends_eV": {"r²SCAN": [3.7, 0.3]}, "top_over_the_lowest_form_eV": {"r²SCAN": 3.7}}, {"hop": 4, "between_forms": ["E", "B"], "atoms_that_move_A": [["B", 1.5]], "B_at_the_top": {"height_A": 1.54, "neighbours_A": {"W": [2.03, 2.03, 2.19, 2.25, 2.34]}, "next_atom_beyond_those_A": 2.79, "Voronoi_volume_A3": 11.0, "Bader_charge_e": -1.09}, "top_over_its_two_ends_eV": {"r²SCAN": [0.13, 2.02]}, "top_over_the_lowest_form_eV": {"r²SCAN": 4.18}}, {"hop": 5, "between_forms": ["C", "E"], "atoms_that_move_A": [["B", 2.4]], "B_at_the_top": {"height_A": 1.97, "neighbours_A": {"W": [2.06, 2.11, 2.18, 2.18, 2.24]}, "next_atom_beyond_those_A": 3.09, "Voronoi_volume_A3": 11.9, "Bader_charge_e": -0.94}, "top_over_its_two_ends_eV": {"r²SCAN": [1.29, 0.53]}, "top_over_the_lowest_form_eV": {"r²SCAN": 4.58}}], "lowest_route_along_[001]": {"hops_in_a_repeat": 1, "repeat_A": {"[001]": 3.17, "[1-50]": 0.0}, "highest_hop": 1, "migration_barrier_eV": {"r²SCAN": 3.16, "PBEsol": 3.11, "RPBE": 2.9}}, "lowest_route_along_[1-50]": {"hops_in_a_repeat": 5, "repeat_A": {"[001]": 4.75, "[1-50]": 8.08}, "highest_hop": 5, "migration_barrier_eV": {"r²SCAN": 4.58, "PBEsol": 4.37, "RPBE": 4.11}}}], "result": {"in the perfect crystal": {"carried_in_r²SCAN_by": "B as an interstitial", "activation_energy_eV": {"r²SCAN": 1.7, "PBEsol": 1.6, "RPBE": 1.57}}, "along [001]": {"carried_in_r²SCAN_by": "B as an interstitial", "activation_energy_eV": {"r²SCAN": 3.16, "PBEsol": 3.11, "RPBE": 2.9}}, "along [1-50]": {"carried_in_r²SCAN_by": "B as an interstitial", "activation_energy_eV": {"r²SCAN": 4.58, "PBEsol": 4.37, "RPBE": 4.11}}, "segregation_energy_eV_negative_if_bound": {"r²SCAN": -4.8, "PBEsol": -4.68, "RPBE": -4.37}, "easiest_top_over_the_lowest_state_in_the_perfect_crystal_eV": {"r²SCAN": -1.65, "PBEsol": -1.57, "RPBE": -1.48}, "easiest_direction_less_the_perfect_crystal_eV": {"r²SCAN": 1.46, "PBEsol": 1.51, "RPBE": 1.33}, "agreement": "The methods agree on the sign. In r²SCAN, PBEsol and RPBE the activation energy is higher along the boundary. They span 0.18 eV, or 12% of the largest.", "with_the_segregation_energy_counted": {"about": "That difference plus the segregation energy is the change in the activation energy of the flux of B, while it's dilute and in equilibrium with the perfect crystal. A strongly bound one soon fills its sites, and then gains less.", "easiest_direction_less_the_perfect_crystal_eV": {"r²SCAN": -3.35, "PBEsol": -3.17, "RPBE": -3.04}, "agreement": "The methods agree on the sign. In r²SCAN, PBEsol and RPBE that flux has a lower activation energy along the boundary. They span 0.31 eV, or 9% of the largest."}, "log10_rates": {"about": "The common logarithm of (kT/h) exp(−E/kT), per second, with that activation energy as E. The prefactor is assumed, and entropies and correlation are left out, so it may be off by a few powers of ten.", "at_100_C": {"easiest direction": {"r²SCAN": -29.8, "PBEsol": -29.1, "RPBE": -26.3, "spread": 3.5}, "perfect crystal": {"r²SCAN": -10.1, "PBEsol": -8.7, "RPBE": -8.3, "spread": 1.8}}, "at_400_C": {"easiest direction": {"r²SCAN": -10.5, "PBEsol": -10.1, "RPBE": -8.6, "spread": 1.9}, "perfect crystal": {"r²SCAN": 0.4, "PBEsol": 1.2, "RPBE": 1.4, "spread": 1.0}}}}, "structures": {"of": "B as an interstitial, at the boundary, relaxed in r²SCAN", "cell_A": [[4.7535, 8.0794, 0.0], [-4.7535, 8.0794, 0.0], [0.0, 0.0, 26.6364]], "boundary_at_z_A": 13.32, "symbols": "W W W W W W W W W W W W W W W W W W W W W W W W W W W W W W W W W W W W W W W W W W W W W W W W W W W W W W W W W W W W W W W W W W W W W W W W W W W W W W W W W W W W W W W W W W W W W W W W W W W W W W W W W W W W W W W W W W W W W W W W W W W W W W B", "lowest_form_A": [[2.38, 2.79, 0.0], [-0.79, 6.0, 0.0], [0.79, 7.83, 1.28], [0.79, 4.61, 1.63], [0.79, 4.61, 25.01], [0.79, 7.83, 25.35], [0.79, 10.87, 0.0], [-2.38, 14.08, 0.0], [-0.79, 15.91, 1.28], [-0.79, 12.69, 1.63], [-0.79, 12.69, 25.01], [-0.79, 15.91, 25.35], [3.96, 10.87, 0.0], [0.79, 14.08, 0.0], [2.38, 15.91, 1.28], [2.38, 12.69, 1.63], [2.38, 12.69, 25.01], [2.38, 15.91, 25.35], [0.79, 1.62, 2.25], [-0.79, 6.51, 3.0], [2.38, 3.42, 3.5], [2.38, 0.33, 4.21], [0.79, 5.27, 4.79], [0.79, 2.18, 5.39], [-0.79, 7.14, 6.04], [-0.79, 4.04, 6.65], [2.38, 0.93, 7.26], [0.79, 5.9, 7.91], [0.79, 2.81, 8.51], [-0.79, 7.75, 9.1], [-0.79, 4.65, 9.8], [2.38, 1.58, 10.3], [0.79, 6.46, 11.05], [0.79, 3.46, 11.68], [0.79, 0.24, 12.02], [-0.79, 5.27, 13.32], [2.38, 2.09, 13.32], [0.8, 0.24, 14.62], [0.79, 3.46, 14.96], [0.79, 6.46, 15.58], [2.39, 1.58, 16.33], [-0.79, 4.65, 16.83], [-0.79, 7.75, 17.54], [0.79, 2.81, 18.12], [0.79, 5.9, 18.73], [2.38, 0.93, 19.37], [-0.79, 4.04, 19.98], [-0.79, 7.14, 20.6], [0.79, 2.18, 21.25], [0.79, 5.27, 21.85], [2.38, 0.33, 22.43], [2.38, 3.42, 23.13], [-0.79, 6.51, 23.64], [0.79, 1.62, 24.39], [-0.79, 9.7, 2.25], [-2.38, 14.59, 3.0], [0.79, 11.5, 3.5], [0.79, 8.41, 4.21], [-0.79, 13.35, 4.79], [-0.79, 10.26, 5.39], [-2.38, 15.22, 6.04], [-2.38, 12.12, 6.65], [0.79, 9.01, 7.26], [-0.79, 13.97, 7.91], [-0.79, 10.89, 8.51], [-2.38, 15.83, 9.1], [-2.38, 12.74, 9.8], [0.78, 9.66, 10.31], [-0.79, 14.54, 11.02], [-0.79, 11.56, 11.68], [-0.8, 8.34, 12.03], [-2.38, 13.44, 13.33], [0.79, 10.17, 13.32], [-0.79, 8.34, 14.6], [-0.79, 11.56, 14.96], [-0.79, 14.54, 15.62], [0.79, 9.66, 16.33], [-2.38, 12.74, 16.84], [-2.38, 15.83, 17.54], [-0.79, 10.89, 18.12], [-0.79, 13.97, 18.73], [0.79, 9.01, 19.37], [-2.38, 12.12, 19.99], [-2.38, 15.22, 20.6], [-0.79, 10.26, 21.25], [-0.79, 13.35, 21.85], [0.79, 8.41, 22.43], [0.79, 11.5, 23.13], [-2.38, 14.59, 23.64], [-0.79, 9.7, 24.39], [2.38, 9.7, 2.25], [0.79, 14.59, 3.0], [3.96, 11.5, 3.5], [3.96, 8.41, 4.21], [2.38, 13.35, 4.79], [2.38, 10.26, 5.39], [0.79, 15.22, 6.04], [0.79, 12.12, 6.65], [3.96, 9.01, 7.26], [2.38, 13.97, 7.91], [2.38, 10.89, 8.51], [0.8, 15.83, 9.09], [0.8, 12.74, 9.8], [3.96, 9.65, 10.3], [2.38, 14.54, 11.05], [2.38, 11.54, 11.68], [2.37, 8.32, 12.02], [0.79, 13.43, 13.32], [3.96, 10.16, 13.32], [2.38, 8.32, 14.62], [2.38, 11.54, 14.96], [2.39, 14.54, 15.58], [3.96, 9.65, 16.33], [0.8, 12.74, 16.84], [0.8, 15.83, 17.54], [2.38, 10.89, 18.12], [2.38, 13.97, 18.73], [3.96, 9.01, 19.37], [0.79, 12.12, 19.99], [0.79, 15.22, 20.6], [2.38, 10.26, 21.25], [2.38, 13.35, 21.85], [3.96, 8.41, 22.43], [3.96, 11.5, 23.13], [0.79, 14.59, 23.64], [2.38, 9.7, 24.39], [-0.79, -0.98, 13.32]], "top_of_the_easiest_route_A": [[2.38, 2.79, 0.0], [-0.79, 6.0, 0.0], [0.79, 7.83, 1.28], [0.79, 4.61, 1.63], [0.79, 4.61, 25.01], [0.79, 7.83, 25.35], [0.79, 10.87, 0.0], [-2.38, 14.08, 0.0], [-0.79, 15.91, 1.28], [-0.79, 12.69, 1.63], [-0.79, 12.69, 25.01], [-0.79, 15.91, 25.35], [3.96, 10.87, 0.0], [0.79, 14.08, 0.0], [2.38, 15.91, 1.28], [2.38, 12.69, 1.63], [2.38, 12.69, 25.01], [2.38, 15.91, 25.35], [0.79, 1.63, 2.24], [-0.79, 6.52, 3.0], [2.38, 3.43, 3.5], [2.38, 0.35, 4.2], [0.79, 5.3, 4.79], [0.79, 2.21, 5.39], [-0.79, 7.18, 6.03], [-0.8, 4.08, 6.64], [2.38, 0.97, 7.25], [0.79, 5.93, 7.91], [0.79, 2.87, 8.5], [-0.79, 7.79, 9.09], [-0.8, 4.71, 9.8], [2.43, 1.68, 10.25], [0.79, 6.52, 11.06], [0.79, 3.57, 11.71], [0.79, 0.59, 11.86], [-0.8, 5.29, 13.31], [2.39, 2.09, 13.34], [0.79, 0.15, 14.54], [0.79, 3.44, 14.97], [0.8, 6.41, 15.6], [2.37, 1.51, 16.32], [-0.79, 4.62, 16.86], [-0.79, 7.7, 17.54], [0.79, 2.76, 18.13], [0.8, 5.86, 18.74], [2.38, 0.9, 19.37], [-0.79, 4.0, 19.99], [-0.79, 7.11, 20.6], [0.79, 2.16, 21.25], [0.79, 5.25, 21.85], [2.38, 0.31, 22.43], [2.38, 3.4, 23.14], [-0.79, 6.49, 23.64], [0.79, 1.62, 24.39], [-0.79, 9.71, 2.24], [-2.38, 14.6, 3.0], [0.79, 11.51, 3.5], [0.79, 8.43, 4.2], [-0.79, 13.38, 4.79], [-0.79, 10.29, 5.38], [-2.38, 15.25, 6.03], [-2.38, 12.16, 6.64], [0.79, 9.05, 7.26], [-0.8, 14.02, 7.91], [-0.78, 10.93, 8.49], [-2.38, 15.87, 9.09], [-2.37, 12.79, 9.8], [0.79, 9.69, 10.32], [-0.76, 14.58, 11.06], [-0.79, 11.58, 11.71], [-0.83, 8.37, 12.02], [-2.38, 13.37, 13.31], [0.79, 10.11, 13.34], [-0.78, 8.27, 14.6], [-0.81, 11.45, 15.02], [-0.8, 14.49, 15.62], [0.79, 9.59, 16.34], [-2.38, 12.69, 16.86], [-2.37, 15.78, 17.54], [-0.8, 10.84, 18.14], [-0.79, 13.93, 18.74], [0.79, 8.97, 19.38], [-2.38, 12.08, 19.99], [-2.38, 15.19, 20.6], [-0.79, 10.24, 21.25], [-0.79, 13.33, 21.85], [0.79, 8.39, 22.43], [0.79, 11.48, 23.14], [-2.38, 14.57, 23.64], [-0.79, 9.7, 24.39], [2.38, 9.71, 2.24], [0.79, 14.6, 3.0], [3.96, 11.51, 3.5], [3.96, 8.43, 4.2], [2.38, 13.38, 4.79], [2.37, 10.29, 5.38], [0.79, 15.26, 6.04], [0.79, 12.16, 6.64], [3.96, 9.05, 7.25], [2.38, 14.02, 7.91], [2.36, 10.93, 8.49], [0.79, 15.87, 9.08], [0.79, 12.77, 9.78], [3.9, 9.75, 10.25], [2.34, 14.58, 11.07], [2.37, 11.58, 11.71], [2.41, 8.36, 12.02], [0.79, 13.14, 13.6], [3.95, 10.17, 13.34], [2.37, 8.27, 14.6], [2.4, 11.46, 15.02], [2.39, 14.49, 15.62], [3.97, 9.59, 16.32], [0.79, 12.68, 16.86], [0.79, 15.78, 17.53], [2.38, 10.83, 18.14], [2.38, 13.93, 18.74], [3.96, 8.98, 19.37], [0.79, 12.08, 20.0], [0.79, 15.19, 20.6], [2.38, 10.24, 21.25], [2.38, 13.33, 21.85], [3.96, 8.39, 22.43], [3.96, 11.48, 23.14], [0.79, 14.57, 23.64], [2.38, 9.7, 24.4], [0.79, -1.21, 12.76]]}, "run_times": ["search for forms and paths on the learned potential PET-MAD, 10 runs (126 to 129 atoms): 2 to 263 s each on 8 vCPUs (AMD EPYC, Intel Xeon).", "search for forms and paths on the learned potential PET-MAD (127 atoms): 1,062 s on 16 vCPUs (AMD EPYC).", "force constants on the learned potential PET-MAD, from which DFT's optimiser starts, 4 runs (126 to 127 atoms): 47 to 118 s each on 8 vCPUs (AMD EPYC).", "r²SCAN relaxations of forms, paths and saddles in the DFT code, 5 runs (126 to 127 atoms): 12 to 100 s each on one H100.", "r²SCAN single point, with a search for lower electronic states, in the DFT code, 3 runs (126 to 128 atoms): 241 to 993 s each on 16 vCPUs (AMD EPYC, Intel Xeon, Intel Xeon 6975P-C).", "PBEsol stresses of the perfect crystal, for its lattice, in the DFT code (1 atoms): 4 s on 16 vCPUs (AMD EPYC).", "PBEsol single point, with a search for lower electronic states, in the DFT code, 5 runs (126 to 129 atoms): 17 to 28 s each on one H100.", "RPBE stresses of the perfect crystal, for its lattice, in the DFT code (1 atoms): 5 s on 16 vCPUs (AMD EPYC).", "RPBE single point, with a search for lower electronic states, in the DFT code, 5 runs (126 to 128 atoms): 14 to 26 s each on one H100.", "r²SCAN single point, with a search for lower electronic states, in the DFT code, 12 runs (127 to 129 atoms): 28 to 41 s each on one H100.", "PBEsol single point, with a search for lower electronic states, in the DFT code, 2 runs (126 to 128 atoms): 88 to 506 s each on 16 vCPUs (AMD EPYC, Intel Xeon).", "RPBE single point, with a search for lower electronic states, in the DFT code, 2 runs (126 to 128 atoms): 81 to 313 s each on 16 vCPUs (AMD EPYC).", "r²SCAN relaxations of forms, paths and saddles in the DFT code, 3 runs (128 to 129 atoms): 159 to 241 s each on 8 vCPUs (AMD EPYC).", "PBEsol single point, with a search for lower electronic states, in the DFT code, 2 runs (128 to 129 atoms): 14 to 16 s each on one H200.", "r²SCAN single point, with a search for lower electronic states, in the DFT code (129 atoms): 30 s on one H200.", "RPBE single point, with a search for lower electronic states, in the DFT code, 2 runs (129 atoms): 15 to 21 s each on one H200."]}